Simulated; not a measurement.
{"series": "Pairs of La on a site of Hf with a defect on a site of Zr in polar Hf0.5Zr0.5O2 with its cations ordered, at the charge 0", "what_changes": "the partner", "about": "These values are gathered from the members' own records, and the series may have further members that aren't given here. A pair of members is compared in the methods that have both. The methods disagree on it if two put it in opposite orders, each by more than any stated margin, and it's otherwise too close to tell if one is within that margin. Signs are counted likewise. A percentage is null where the mean size is within the margin. Agreement between methods doesn't show that they're right.", "quantities": [{"quantity": "the relaxation volume, in Å³", "methods_and_checks": ["Plane-wave PAW DFT, from supercells' stresses, with each method on its own lattice. Against measurements, and as a share of their mean size, HSE06 missed the volumes of 12 dopants in Si, Ge, GaAs and diamond by 20% on average, the pressure shifts of 16 levels in Si, Ge, GaAs and InP by 19%, and the traceless dipoles of 6 defects in Si and diamond by 26%, with every clear sign right. Most of those levels' shifts are largely the band's own. No other host was checked, and so no oxide or nitride."], "members": [{"member": "La on a site of Zr", "HSE06": 29.3, "DD-r²SCAN": 29.0, "r²SCAN": 29.2}, {"member": "Y on a site of Zr", "HSE06": 20.9, "DD-r²SCAN": 20.7, "r²SCAN": 21.0}], "agreement": {"margin": 0.7, "all methods": {"on_each_member's_sign": {"agree": 2, "disagree": 0}, "on_each_pair's_order": {"agree": 1, "disagree": 0}}, "DD-r²SCAN against HSE06": {"on_each_member's_sign": {"agree": 2, "disagree": 0}, "on_each_pair's_order": {"agree": 1, "disagree": 0}, "mean_difference": -0.25, "mean_absolute_difference_as_percent_of_the_mean_size": 1.0, "mean_absolute_difference_in_changes_between_members_as_percent_of_their_mean_size": 1.2}, "r²SCAN against HSE06": {"on_each_member's_sign": {"agree": 2, "disagree": 0}, "on_each_pair's_order": {"agree": 1, "disagree": 0}, "mean_difference": 0.0, "mean_absolute_difference_as_percent_of_the_mean_size": 0.4, "mean_absolute_difference_in_changes_between_members_as_percent_of_their_mean_size": 2.4}}}]}